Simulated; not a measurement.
{"formula": "Y6BSe3S2", "space_group": "C2/m", "property": "orbital make-up of the electronic states", "method": {"name": "r²SCAN, with Löwdin's projections of the states", "program": "our DFT code", "known_error": "In our tests on 61 crystals, our DFT code and VASP agreed within 0.05 eV on a centre and 1 point on a share nine times in ten, but another choice of orbitals often changes a share by 10 to 60% of itself, and typically moves a centre by 0.1 eV, or by 0.3 for an early metal's d and 0.7 for a metal's p."}, "notes": ["Our DFT code projects the states on free atoms' orbitals, made orthogonal by Löwdin's method, and our own script averages over energy, so counts and shares are approximate.", "A shell's centre is the mean energy of the middle 80% of its filled states, over all its element's atoms, and its marks are the means around their 10% and 90% points. Its count includes its share of the bonds, so a formally empty shell has one too.", "Energies are from the Fermi level, and states are counted down to −17 eV. A shell may have gaps between its marks, so its centre is a mean and needn't be a level. Weight in a distant band can pull a mark far out, and the centre too.", "Densities of states are of both spins, and are converged to about 5%, except beside narrow peaks and in dips. Those at the Fermi level are averaged over about 0.1 eV, so beside a steep edge they take in its tail.", "The rest of the states lies in shells that aren't named, such as most elements' outer s, or in no orbital, as between the atoms. Most metals' empty p shells aren't projected on, so their neighbours' counts and shares take in part of that weight.", "The d shell of Y is wide enough to take in part of the neighbours' states, so its weight in the filled states and at the Fermi level can be too high.", "These states are calculated without spin–orbit coupling, which would split Se 4p."], "values": {"filled_shells": {"Y 4d": {"electrons_per_atom": 2.0, "centre_eV": null, "lower_mark_eV": null, "upper_mark_eV": -0.4}, "B 2p": {"electrons_per_atom": 2.7, "centre_eV": -1.62, "lower_mark_eV": -2.2, "upper_mark_eV": -1.3}, "Se 4p": {"electrons_per_atom": 4.7, "centre_eV": -4.67, "lower_mark_eV": -5.9, "upper_mark_eV": -3.7}, "S 3p": {"electrons_per_atom": 4.7, "centre_eV": -5.36, "lower_mark_eV": -6.2, "upper_mark_eV": -4.3}}, "states_at_the_fermi_level_per_eV_per_atom": 0.35, "mean_states_per_eV_per_atom_in_ranges_from_the_fermi_level": {"−1.5 to 0 eV": 0.22, "−0.3 to 0 eV": 0.33, "0 to 0.3 eV": 0.36, "0 to 1.5 eV": 0.43}, "shares_at_the_fermi_level_percent": {"Y 4d": 84, "Se 4p": 5, "B 2p": 3, "S 3p": 2, "the rest": 6}, "states_at_the_fermi_level_per_eV_per_atom_of_its_element": {"Y 4d": 0.59, "B 2p": 0.14, "Se 4p": 0.074, "S 3p": 0.049}}, "structure": {"cell": {"a": 6.865, "b": 11.875, "c": 6.984, "beta": 109.06}, "sites": [["Y", "4i", 0.2359, 0, 0.7756], ["Y", "8j", 0.2296, 0.1559, 0.2219], ["B", "2a", 0, 0, 0], ["Se", "2d", 0, 0.5, 0.5], ["Se", "4h", 0, 0.1722, 0.5], ["S", "4g", 0, 0.3341, 0]], "relaxed_in": "r²SCAN", "starting_structure": "a guess, made by putting other elements into another crystal's structure, and relaxing or resizing it with learned potentials"}, "ground_state": {"method": "r²SCAN", "program": "our DFT code", "energy_above_hull_meV_per_atom": 0, "magnetic_order": "none"}, "notes_on_the_results": {"notes": ["Part of Y 4d lies far down, among the s bands, which pull its lower mark down to −9.9 eV, and can pull its centre too, which comes out at −3.55 eV, so neither is given as a value.", "Within 1.5 eV of the Fermi level the density of states, per eV and atom and averaged over about 0.1 eV, is highest (0.91) at the lower end of that range. Within 1.5 eV of the Fermi level it is lowest (0.081) at −1.15 eV."]}, "run_times": {"this_property": ["Our DFT code, r²SCAN single point with density of states (12 atoms, 6×6×6 k-mesh, 1,440-point k-mesh for the density of states): 53 s on 16 vCPUs (AMD EPYC)."]}}